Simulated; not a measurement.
{"subject": "Segregation of Te to the Σ5 (210)[001] symmetric tilt boundary of Ag (fcc)", "series": ["Guests at the Σ5 (210)[001] symmetric tilt boundary of Ag (fcc), in which the guest changes", "Te at the grain boundaries of Ag (fcc), in which the boundary changes", "Te at the Σ5 (210)[001] symmetric tilt boundary of fcc metals, in which the host changes"], "method": "Plane-wave PAW r²SCAN, at a cutoff of 420 eV, with no spin–orbit coupling, zero-point energy or entropy. The periodic cell has 116 sites and one guest for every 0.75 nm² of the boundary, 8.2 Å from its images. Its size is fixed, and its second boundary, whose atoms are held, is 13.6 Å away. The learned potential PET-MAD proposed forms at the boundary from 32 starts. r²SCAN relaxed 9 of those forms, mostly the likeliest to be lowest. The perfect crystal, in a cell of 108 sites, was searched likewise. The starts had the guest both on sites and in holes, and an atom that it replaces goes to the perfect crystal. The boundary has more symmetry than the whole cell, so some of the forms that were relaxed may be near copies. Only the lowest of any that match is listed. A guest beside a vacancy wasn't tried, and a large one may lie lower there. Relaxations ran to 0.015 eV/Å, looser than the program's default, on 5 k-points with a Gaussian smearing of 0.25 eV. Each energy is a single point on 27 k-points, at a smearing of 0.15 eV, with a search for lower electronic states, extrapolated to no smearing. In those the program solves a few k-points and interpolates to the rest, which isn't its default, and the search's trials take a coarser mesh. The other cells' meshes are about as dense. The other methods are such single points on r²SCAN's lowest structures, scaled to their own volume of Ag: PBEsol (330 eV, lengths × 0.9869) and RPBE (330 eV, lengths × 1.0255). Neighbours are an element's atoms up to 1.25 times as far as its nearest. A segregation energy is a form's energy less that of the guest's lowest form in the perfect crystal, so a negative one means that the boundary binds it. Whether the guest would dissolve or precipitate isn't tested.", "known_errors": "In our tests on 14 cases in metals, twice the area moved the lowest segregation energy by 0.04 eV on average (6% of the mean size, and at most 0.20 eV), and the change in the work of separation by 0.05 eV on average (5% of the mean size, and at most 0.39 eV). Harder searches on other potentials found a form over 0.05 eV lower, in the bulk or at the boundary, in none of 40 random cases, and on the faces in 1 of 40.", "lab_check": "This sort missed its lab check, of segregation energies in metals. Differences between guests' enthalpies in one metal were off by 0.43 eV, or 139% of their measured size. The median of three of our higher-energy boundaries stood for a polycrystal. Ours is the lowest site's energy at 0 K, while a measurement is made hot, and averages over many sites.", "clean_boundary": {"method": "r²SCAN", "crystal": "fcc", "sigma": 5, "disorientation_deg": 36.87, "energy_J_m2": 0.581, "excess_volume_A": 0.32, "work_of_separation_J_m2": 1.65, "roomiest_hole_radius_A": 2.2, "roomiest_hole_radius_in_the_bulk_A": 2.05, "repeat_in_coincidence_cells": 4, "found_by": "A search of 2,314 trials on interatomic potentials, ranked by the learned PET-MAD, varied the grains' slide, the boundary's number of atoms and its repeat, at the crystal's composition. r²SCAN relaxed the lowest candidates, and this is the lowest of those that ended soundly, or the simplest that ties with it. Another form lies within 3% of its energy."}, "doubts": ["Some of these results are doubtful; see the notes after them."], "in_the_perfect_crystal": [{"form": "in place of Ag", "r²SCAN": {"site_without_the_guest": {"neighbours": "12 Ag at a mean 2.90 Å", "Voronoi_volume_A3": 17.3}, "guest_to_neighbours_A": {"Ag": [2.98, 2.98, 2.98, 2.98, 2.98, 2.98, 2.99, 2.99, 2.99, 2.99, 2.99, 2.99]}, "guest_Voronoi_volume_A3": 18.8, "largest_move_of_the_host_A": 0.08, "guest_Bader_charge_e": -0.19}}], "at_the_boundary": [{"form": "in place of Ag, 0.7 Å from the plane", "r²SCAN": {"site_without_the_guest": {"neighbours": "11 Ag at a mean 2.93 Å", "Voronoi_volume_A3": 18.7}, "guest_off_that_site_A": 0.76, "guest_to_neighbours_A": {"Ag": [2.9, 2.9, 2.94, 2.95, 3.02, 3.03, 3.03, 3.04, 3.4, 3.41, 3.53, 3.53]}, "guest_Voronoi_volume_A3": 21.7, "largest_move_of_the_host_A": 1.48, "guest_Bader_charge_e": -0.23, "segregation_energy_eV": -0.62}}, {"form": "in place of Ag, 0.4 Å from the plane", "r²SCAN": {"site_without_the_guest": {"neighbours": "11 Ag at a mean 2.92 Å", "Voronoi_volume_A3": 18.0}, "guest_off_that_site_A": 0.46, "guest_to_neighbours_A": {"Ag": [2.77, 2.84, 2.85, 2.91, 2.91, 2.93, 2.93, 2.95, 3.26]}, "guest_Voronoi_volume_A3": 20.2, "largest_move_of_the_host_A": 0.49, "guest_Bader_charge_e": -0.22, "segregation_energy_eV": -0.45}}, {"form": "in place of Ag, 1.3 Å from the plane", "r²SCAN": {"site_without_the_guest": {"neighbours": "12 Ag at a mean 2.99 Å", "Voronoi_volume_A3": 18.8}, "guest_to_neighbours_A": {"Ag": [2.76, 2.82, 2.96, 2.96, 2.96, 2.97, 2.99, 2.99, 3.37, 3.38]}, "guest_Voronoi_volume_A3": 20.7, "largest_move_of_the_host_A": 0.21, "guest_Bader_charge_e": -0.18, "segregation_energy_eV": -0.31}}, {"form": "in place of Ag, 0.6 Å from the plane (the tightest site)", "r²SCAN": {"site_without_the_guest": {"neighbours": "10 Ag at a mean 2.81 Å", "Voronoi_volume_A3": 16.9}, "guest_to_neighbours_A": {"Ag": [2.78, 2.81, 2.86, 2.87, 2.9, 2.92, 2.92, 2.97, 3.04, 3.06]}, "guest_Voronoi_volume_A3": 18.8, "largest_move_of_the_host_A": 0.14, "guest_Bader_charge_e": -0.2, "segregation_energy_eV": -0.2}}], "lowest_form": {"segregation_energy_eV": {"r²SCAN": -0.62, "PBEsol": -0.65, "RPBE": -0.47}, "agreement": "The methods agree on the sign. In r²SCAN, PBEsol and RPBE the boundary binds the guest. They span 0.18 eV, or 28% of the largest."}, "cohesion": {"method": "The cell is parted at the weakest cut that was found for the clean boundary (others may be as weak) by 13 Å of vacuum, with a dipole correction, and relaxed. The change in the work of separation is the guest's energy on the faces less that in its lowest form at the boundary (Rice and Wang's measure), so a positive one strengthens it and a negative one embrittles it. This is ideal brittle parting, with no plasticity, and it matters only as far as the guest gathers there. r²SCAN relaxed 5 of the potential's forms on the faces.", "lab_check": "This sort passed its lab check, of the sign of a guest's effect on cohesion in metals. Most of those measurements are loose, and the size of the change is unchecked.", "with_the_guest_in_its_lowest_form_on_or_just_under_either_face": {"form": "in place of Ag, 0.3 Å beyond the outermost plane of a face", "r²SCAN": {"site_without_the_guest": {"neighbours": "6 Ag at a mean 2.82 Å"}, "guest_off_that_site_A": 0.31, "guest_to_neighbours_A": {"Ag": [2.9, 2.92, 2.92, 2.95, 2.95, 3.03]}, "largest_move_of_the_host_A": 0.09, "guest_Bader_charge_e": -0.35, "change_in_work_function_eV": 0.23, "segregation_energy_eV": -1.87}, "change_in_work_of_separation_eV_per_guest": {"r²SCAN": -1.25, "PBEsol": -1.14, "RPBE": -0.91}, "at_this_coverage": {"r²SCAN": {"J_m2": -0.27, "percent_of_the_clean_work": -16.1}}, "agreement": "The methods agree on the sign. In r²SCAN, PBEsol and RPBE it lowers the work of separation of the boundary. They span 0.34 eV, or 27% of the largest."}, "with_the_guest_left_where_that_cut_finds_it": {"form": "1.1 Å beyond the outermost plane of a face, with one Ag site left empty on the other face", "r²SCAN": {"site_without_the_guest": {"neighbours": "8 Ag at a mean 2.87 Å"}, "guest_to_neighbours_A": {"Ag": [2.83, 2.85, 2.9, 2.9, 2.93]}, "largest_move_of_the_host_A": 0.16, "guest_Bader_charge_e": -0.35, "change_in_work_function_eV": 0.35, "segregation_energy_eV": -1.33}, "change_in_work_of_separation_eV_per_guest": {"r²SCAN": -0.71, "PBEsol": -0.52, "RPBE": -0.55}, "at_this_coverage": {"r²SCAN": {"J_m2": -0.15, "percent_of_the_clean_work": -9.1}}, "agreement": "The methods agree on the sign. In r²SCAN, PBEsol and RPBE it lowers the work of this parting, which isn't the easiest. They span 0.19 eV, or 27% of the largest."}}, "structure": {"about": "The lowest form at the boundary, relaxed in r²SCAN, in Å, from the guest outwards. The boundary is normal to z.", "cell": [[8.21, 0.0, 0.0], [0.0, 9.179, 0.0], [0.0, 0.0, 27.25]], "atoms": "Te 0.00 0.00 0.00; Ag 2.05 1.29 -1.60; Ag -2.05 1.29 -1.60; Ag -1.57 -2.48 0.23; Ag 1.58 -2.49 0.22; Ag -1.63 2.21 1.27; Ag 2.17 -0.49 2.06; Ag 1.64 2.21 1.28; Ag -2.17 -0.49 2.07; Ag 0.00 1.18 3.20; Ag 0.00 0.32 -3.40; Ag 2.03 -1.50 -2.47; Ag -2.04 -1.50 -2.47; Ag 0.00 -3.45 -1.78; Ag 0.00 3.05 -2.47; Ag 0.00 -1.54 3.81; Ag 4.09 -0.57 -0.61; Ag -4.10 2.10 0.09; Ag 2.09 4.10 -0.65; Ag -2.10 4.11 -0.64; Ag 0.00 4.54 1.44; Ag -2.01 -3.34 2.94; Ag 2.01 -3.34 2.94; Ag -4.10 -2.52 1.29; Ag 0.00 -2.41 -4.37; Ag -4.10 1.36 2.91; Ag 2.04 2.17 -4.32; Ag -2.05 2.17 -4.33; Ag 2.10 0.35 4.81; Ag -2.10 0.35 4.81; Ag 4.10 0.33 -3.37; Ag -2.01 3.13 3.87; Ag 2.02 3.13 3.87; Ag 4.10 -3.26 -1.49; Ag 2.05 -0.57 -5.22; Ag -2.05 -0.57 -5.21; Ag 4.10 3.11 -2.51; Ag 2.10 -4.26 -3.41; Ag -2.11 -4.26 -3.41; Ag -4.10 -1.48 3.90; Ag 4.10 4.02 2.01; Ag 0.00 2.21 5.78; Ag 0.00 1.26 -6.16; Ag 0.00 -4.25 4.75; Ag 4.10 -2.41 -4.30; Ag 2.05 -2.41 5.69; Ag -2.05 -2.42 5.69; Ag 0.00 4.01 -5.20; Ag 0.00 -0.57 6.57; Ag 0.00 -1.49 -7.10; Ag 2.06 -3.34 -6.14; Ag -2.07 -3.34 -6.14; Ag -4.10 2.21 5.70; Ag 4.10 1.26 -6.15; Ag -4.10 -4.25 4.76; Ag 4.10 4.00 -5.26; Ag 4.10 -0.58 6.64; Ag 2.07 1.27 7.53; Ag -2.07 1.27 7.54; Ag 2.05 3.09 -7.08; Ag -2.05 3.09 -7.08; Ag 2.05 4.03 6.62; Ag -2.05 4.03 6.62; Ag 0.00 -3.31 7.53; Ag 2.04 0.35 -7.97; Ag -2.05 0.35 -7.97; Ag 4.10 -1.49 -7.02; Ag 2.05 -1.49 8.46; Ag -2.05 -1.49 8.46; Ag 0.00 -4.27 -7.92; Ag 0.00 3.11 8.50; Ag -4.10 -3.32 7.53; Ag 0.00 2.20 -8.94; Ag 0.00 0.33 9.30; Ag 2.10 -2.41 -8.85; Ag -2.10 -2.41 -8.85; Ag -4.10 3.12 8.43; Ag 0.00 -0.51 -9.88; Ag 4.10 -4.27 -8.00; Ag 4.10 2.19 -8.91; Ag 4.10 0.33 9.38; Ag 2.04 -4.23 9.36; Ag -2.04 -4.23 9.37; Ag 0.00 -2.38 10.33; Ag 4.10 -0.59 -9.76; Ag 2.10 2.19 10.24; Ag -2.10 2.19 10.25; Ag -2.00 4.00 -9.86; Ag 1.99 4.00 -9.87; Ag 2.02 1.27 -10.70; Ag 0.00 -3.19 -10.49; Ag -2.03 1.26 -10.70; Ag 4.10 -2.39 10.29; Ag -2.00 -0.59 11.25; Ag 2.00 -0.58 11.25; Ag -2.14 -1.60 -11.63; Ag 2.14 -1.60 -11.63; Ag 0.00 1.40 11.88; Ag 4.10 -3.41 -10.74; Ag 0.00 4.09 11.29; Ag -0.01 2.60 -12.16; Ag 4.10 4.01 11.16; Ag 2.03 -3.32 12.10; Ag -2.03 -3.32 12.10; Ag -4.10 3.08 -11.64; Ag 4.10 1.18 12.13; Ag 4.10 0.45 -12.37; Ag -1.52 -4.19 -12.49; Ag 1.49 -4.20 -12.50; Ag 1.49 0.39 -13.36; Ag -1.52 0.40 -13.37; Ag -2.14 2.99 13.02; Ag 2.14 2.98 13.02; Ag -0.01 -1.99 13.55; Ag -4.10 -1.51 13.03; Ag 4.10 -4.14 -13.49"}, "notes_on_the_results": {"doubts": ["A form that counts at the boundary moves three or more of the host's atoms by over 0.6 Å in this narrow cell, so its energy may depend on the coverage. "]}, "run_times": ["relaxations with the learned potential PET-MAD, which propose the guest's sites, 3 runs (108 to 116 atoms): 90 to 166 s each on 16 vCPUs (AMD EPYC, Intel Xeon).", "r²SCAN relaxation, 21 runs (108 to 116 atoms): 103 to 510 s each on 8 vCPUs (AMD EPYC).", "r²SCAN single point, with a search for lower electronic states, in the DFT code, 12 runs (108 to 116 atoms): 31 to 49 s each on one H200.", "PBEsol stresses of the perfect crystal, for its lattice, in the DFT code (1 atoms): 7 s on 16 vCPUs (AMD EPYC).", "PBEsol single point, with a search for lower electronic states, in the DFT code, 4 runs (108 to 116 atoms): 17 to 32 s each on one H200.", "RPBE stresses of the perfect crystal, for its lattice, in the DFT code (1 atoms): 5 s on 16 vCPUs (AMD EPYC).", "RPBE single point, with a search for lower electronic states, in the DFT code, 3 runs (108 to 116 atoms): 16 to 27 s each on one H100.", "RPBE single point, with a search for lower electronic states, in the DFT code, 4 runs (108 to 116 atoms): 14 to 28 s each on one H200.", "r²SCAN single point, with a search for lower electronic states, in the DFT code, 2 runs (116 to 117 atoms): 39 to 49 s each on one H100.", "PBEsol single point, with a search for lower electronic states, in the DFT code, 3 runs (116 atoms): 19 to 28 s each on one H100.", "r²SCAN relaxation, 2 runs (116 to 117 atoms): 12 s each on one H100.", "r²SCAN relaxation, 4 runs (116 to 117 atoms): 11 to 12 s each on one H200."]}